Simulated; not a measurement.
{"formula": "LaMn4Si2", "space_group": "P4_2/mnm", "property": "Bader charges", "method": {"name": "r²SCAN, with Bader's analysis of the density", "program": "our DFT code", "known_error": "In our tests on over 100 crystals, our DFT code's and VASP's mean charges of an element differed by 0.01 e in the median, and by about 0.3 e at most, in perchlorates, where our DFT code's match a calculation with all the electrons."}, "notes": ["A Bader charge is not an oxidation state: in a salt it's usually smaller, and in an alloy it also counts how the atoms share the space.", "Our own script averages the atoms' charges, and gives any maximum of the density on a bond between two like atoms of a non-metal or metalloid to those atoms.", "Electrons between the atoms, as in an electride, count as an atom's unless the density has a maximum there.", "The remaining notes are on the crystal's structure and ground state.", "r²SCAN can give a metal moments that are too large, or that the real one lacks, and can choose the wrong order.", "r²SCAN's large moments on Mn made several metals' volumes over 5% too large in our tests."], "structure": {"cell": {"a": 7.861, "c": 3.941}, "sites": [["La", "2a", 0, 0, 0], ["Mn", "8i", 0.1544, 0.5859, 0], ["Si", "4f", 0.2846, 0.2846, 0]], "relaxed_in": "r²SCAN", "starting_structure": "a guess, made by putting other elements into a known structure and scaling its cell"}, "values": {"mean_charges_e": {"La": 1.42, "Mn": 0.27, "Si": -1.25}, "mean_basin_volumes_Å3": {"La": 21.1, "Mn": 14.5, "Si": 21.3}}, "ground_state": {"method": "r²SCAN", "program": "our DFT code", "energy_above_hull_meV_per_atom": 8, "magnetic_order": "antiferromagnetic"}, "run_times": {"this_property": ["Our DFT code, r²SCAN single point with Bader charges (14 atoms, 350 k-points, spin-polarised): 22 s on 16 vCPUs (AMD EPYC)."]}}